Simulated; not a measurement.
{"title": "Diffusion of Na through orthorhombic MoN, as an interstitial", "series": ["Guests in orthorhombic MoN, between the sites", "Na in conducting nitrides, between the sites"], "method": "Plane-wave PAW DFT in our DFT code, in a neutral periodic cell of the ideal crystal, of fixed size, at 0 K, with no zero-point energy or spin–orbit coupling. The learned potential PET-OMat-S 1.0 proposed starting structures, and gives none of the values. r²SCAN relaxed them with quicker settings: a 2×2×2 k-mesh, a smearing of 0.2 eV, coarser grids, larger cores for a host's late metals, and plane waves that fade out around 390 eV. r²SCAN's energies are single points at those structures, on a 7×7×6 mesh (interpolated from a coarser one) with that cutoff at 510 eV and a search for lower electronic and magnetic states, and are extrapolated from a smearing of 0.1 eV to none. PBEsol, RPBE and optB86b-vdW gave single points on the coarse mesh, with spin only where r²SCAN has moments and with those structures stretched to each one's own lattice, and take r²SCAN's correction for the mesh.", "search": "The potential found 18 forms and tried 76 paths between them. r²SCAN then made 29 relaxations, screened the saddles that could matter by single points, and made 25 climbing-image elastic bands, from bent starts. No saddle's vibrations were calculated. The search lets the guest push out a host atom that stays near, but adds no other defect to the ideal crystal. This is diffusion through the perfect lattice, while in a real film grain boundaries are often much faster.", "definitions": "The migration barrier is the highest saddle of the lowest path found on which the guest can travel without end, over the defect's lowest form. The highest saddle over the guest's own element is the solution energy plus the barrier. The guest comes from body-centred cubic Na. A relaxation volume is by how much the defect would swell the crystal at a fixed shape (which the bulk modulus also assumes), and directions are on the conventional cell's three axes.", "known_errors": "Interstitials' barriers in compounds haven't been checked against measurements. In tests, a final mesh 1.6 times as dense moved 9 barriers by 0.01 eV on average (0.4% of their size, and 0.03 eV at most), and 21 vacancies' formation energies by 0.03 eV on average (1.4% of their size, and 0.13 eV at most). Cells of twice the size moved 14 barriers by 0.09 eV on average (3.0% of their size, and 0.39 eV at most), and 12 vacancies' formation energies by 0.07 eV on average (2.3% of their size, and 0.29 eV at most). VASP in our DFT code's place moved 7 barriers by 0.01 eV on average (0.3% of their size, and 0.02 eV at most), and 4 vacancies' formation energies by 0.01 eV on average (0.3% of their size, and 0.02 eV at most). The search can miss a lower path or form. Of 53 routes that a test searched again, twice as hard and with other potentials, 4 ended with a saddle or a resting form over 0.1 eV lower, and 2 with one that much higher, by up to 23% of the barrier. ", "doubts": ["Some of these results are doubtful; see the notes after them."], "host": {"name": "orthorhombic MoN", "structure": "MnP type, a distortion of the NiAs stacking, as a model of the hexagonal δ phase, which is unstable at 0 K in r²SCAN", "space_group": "Pnma (62)", "r²SCAN lattice constants, Å": [5.619, 2.854, 5.016], "r²SCAN bulk modulus, GPa": 355, "supercell": "96 sites, at least 10.24 Å from their images", "formation energy, eV per atom": {"r²SCAN": -0.51, "PBEsol": -0.61, "RPBE": -0.22, "optB86b-vdW": -0.59}, "r²SCAN mean Bader charges, e": {"Mo": 1.48, "N": -1.48}, "r²SCAN chemical potentials, in eV from the pure elements'": {"Mo-rich": {"Mo": 0.0, "N": -1.03}, "N-rich": {"Mo": -1.03, "N": 0.0}}}, "values": {"migration barrier, eV": {"r²SCAN": 1.53, "PBEsol": 2.08, "RPBE": 2.01, "optB86b-vdW": 1.92}, "solution energy, eV": {"r²SCAN": 8.17, "PBEsol": 8.38, "RPBE": 7.79, "optB86b-vdW": 8.08}, "highest saddle over the guest's own element, eV": {"r²SCAN": 9.7, "PBEsol": 10.46, "RPBE": 9.79, "optB86b-vdW": 10.0}, "directions": "That barrier is for travel along [0 1 0] or any equivalent.", "migration barrier in all three dimensions, eV": {"r²SCAN": 1.99, "PBEsol": 2.25, "RPBE": 2.11, "optB86b-vdW": 2.02}, "with the guest never resting on a host atom's site": {"lowest such form over the lowest of all, eV": {"r²SCAN": 0.35, "PBEsol": 0.75, "RPBE": 1.02, "optB86b-vdW": 0.67}, "migration barrier from that form, eV": {"r²SCAN": 1.18, "PBEsol": 1.33, "RPBE": 0.98, "optB86b-vdW": 1.25}}, "agreement": "r²SCAN, PBEsol, RPBE and optB86b-vdW put the migration barrier from 1.53 to 2.08 eV, a spread of 36% of r²SCAN's value."}, "rates": {"about": "Each is log₁₀ of a rate in s⁻¹, as ν exp(−E/kT) with that functional's energy. ν is 6.6 THz, the frequency in a sine-shaped well of the limiting hop's r²SCAN height, length and mass. That leaves out the entropy and the number of equivalent hops, which can add two or more decades, and an error of 0.1 eV is 0.75 decades at 400 °C.", "one interstitial's passages over the highest saddle": {"100 °C": {"r²SCAN": -7.8, "PBEsol": -15.2, "RPBE": -14.3, "optB86b-vdW": -13.1}, "400 °C": {"r²SCAN": 1.4, "PBEsol": -2.7, "RPBE": -2.2, "optB86b-vdW": -1.5}, "800 °C": {"r²SCAN": 5.6, "PBEsol": 3.1, "RPBE": 3.4, "optB86b-vdW": 3.8}}}, "the lowest form, in r²SCAN": {"form": "The guest is on a site of Mo, 0.44 Å from its centre. An atom of Mo (2.3 Å from the guest) lies off the sites, 1.91 Å from an atom of N.", "guest's nearest atoms' distances, Å": {"N": [2.1, 2.1, 2.16, 2.46, 2.49, 2.5], "Mo": [2.32, 2.68]}, "guest's Bader charge, e": 0.8, "guest's Bader volume, Å³": 5.7, "guest's moment, μB": 0.0, "relaxation volume, Å³": 21.6, "atoms around the guest (x y z from it, Å)": "N 1.34 1.51 0.57; N 1.35 -1.51 0.56; N -1.51 0.00 1.54; Mo -1.26 -0.01 -1.96; N 1.40 0.00 -2.03; N -1.53 1.66 -1.05; N -1.55 -1.66 -1.03; Mo 2.67 0.02 -0.17; Mo -0.04 -1.51 2.36; Mo -0.03 1.51 2.38; Mo -2.95 0.00 -0.04; Mo -0.03 2.97 -0.39; Mo -0.03 -2.97 -0.38; N 1.38 -0.02 2.99; Mo 0.12 1.73 -2.94; Mo 0.16 -1.73 -2.97; N -1.35 2.88 1.34; N -1.35 -2.88 1.34"}, "the highest saddle, in r²SCAN": {"on a hop in which": "the guest moves 2.37 Å", "guest's nearest atoms' distances, Å": {"N": [1.95, 1.95, 2.46, 2.47], "Mo": [2.14, 2.14]}, "guest's Bader charge, e": 0.75, "guest's Bader volume, Å³": 5.1, "guest's moment, μB": 0.0, "relaxation volume, Å³": 19.1, "atoms around the guest (x y z from it, Å)": "N -1.62 -0.82 -0.70; N 1.63 0.84 0.67; Mo 0.01 -0.99 1.89; Mo 0.00 1.00 -1.89; N 1.23 -2.09 0.42; N -1.22 2.10 -0.44; N -1.36 0.66 2.07; N 1.37 -0.64 -2.08; Mo 0.05 2.24 1.43; Mo -0.04 -2.23 -1.45; Mo -2.82 -0.67 1.06; Mo 2.83 0.68 -1.09; Mo 2.82 -0.78 1.15; Mo -2.82 0.80 -1.17; N -1.59 -2.18 2.13; N 1.59 2.19 -2.15"}, "path": {"about": "Energies here are r²SCAN's with the quicker settings, over form A, which is the lowest with the final ones. These hops can be repeated without end, and each round advances the guest by 1.43 Å along [0 1 0] on average.", "forms": {"A": {"energy, eV": 0.0, "form": "The guest is on a site of Mo, 0.44 Å from its centre. An atom of Mo (2.3 Å from the guest) lies off the sites, 1.91 Å from an atom of N."}, "B": {"energy, eV": 0.37, "form": "The guest lies off the sites, 1.71 Å from the nearest."}}, "hops": [{"from": "B", "to": "B", "in which": "the guest moves 2.37 Å", "top, eV": 1.52}]}, "notes_on_the_results": {"doubts": ["With the quicker settings the perfect supercell distorts by itself, and gains 0.07 eV. Its defects may distort it differently, so their energies are uncertain by about that much."]}, "run_times": ["r²SCAN relaxation of the perfect supercell, in our DFT code (96 atoms): 48 s on 16 vCPUs (AMD EPYC).", "r²SCAN single points at the full cutoff, on the fine mesh with a search for lower electronic states, and on the coarse mesh, in our DFT code (96 atoms): 607 s on 16 vCPUs (AMD EPYC).", "single points in PBEsol, RPBE, optB86b-vdW, in our DFT code (96 atoms): 63 s on 8 vCPUs (AMD EPYC).", "relaxations of a reference crystal or molecule in each functional, in our DFT code, 8 runs (1 to 8 atoms): 6 to 66 s each on 8 vCPUs (AMD EPYC).", "a search for forms and paths with the learned potential PET-OMat-S 1.0, which only proposes structures (97 atoms): 1,034 s on 8 vCPUs (AMD EPYC).", "a stretch of the search for the lowest path, which is many r²SCAN relaxations and elastic bands, in our DFT code (97 atoms): 598 s on one H100.", "r²SCAN single points at the full cutoff, on the fine mesh with a search for lower electronic states, and on the coarse mesh, in our DFT code, 6 runs (97 atoms): 30 to 42 s each on one H100.", "single points in PBEsol, RPBE, optB86b-vdW, in our DFT code (97 atoms): 39 s on one H100."]}